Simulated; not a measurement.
{"material": "Fm-3m Au(100) on I4/mmm Ca₄Bi₂O(001)", "family": "metals on semiconductors and insulators", "design": {"substrate": "Ca4Bi2O", "film": "Au", "fit": 1}, "method": "One abrupt interface between two stoichiometric slabs in vacuum, at 0 K, with the film strained to the substrate. Indices are on the axes of each space group's standard setting. Each crystal was relaxed beforehand in r²SCAN+rVV10 in VASP. The learned potential PET-MAD ranked its faces and endings, and with D3 chose the arrangement, and but for magnetic metals and some other magnets set the film's thinning and inner displacements and each slab's far face, which DFT holds as they are. r²SCAN+rVV10 in our DFT code (PAW, 480 eV, dipole correction) relaxed up to 6 Å on each side of the interface, and the same atoms of each slab alone, for up to three pairs of endings. The values are those of the pair with the highest work of separation less the cost of its two cuts, which is the potential's less what the bare slabs gain in DFT. Band edges are those of the unstrained bulk crystals in HSE06, plus any spin–orbit shift from r²SCAN in VASP, lined up by the atoms' potentials in each slab's middle, and followed to the interface along any field there.", "check_against_measurements": {"summary": "The barriers were compared with published measurements on 249 pairs, whatever face was measured and with a pair's two barriers related by its measured gap, and were 0.45 eV off for electrons and 0.53 for holes (root mean square), with the largest misses on wide gaps. Their differences between two substrates under one metal beat predicting none, though for electrons only narrowly without the gaps of over 5 eV, but those between two metals on one substrate didn't: they were 0.44 eV off against 0.38, though 70% of those measured at 0.2 eV or more had the right sign. The works were compared with those of 62 pairs, mostly from liquid drops on ceramics or glass and then raised by 28% (the median by which the solid metals' calculated surface energies exceed their liquids' measured surface tensions), and were 0.76 J/m² too high on average, most of all on nitrides, SiC and diamond, and their differences were worse than predicting none (1.04 against 0.54 J/m²). The dipole is unchecked. Where two metals' barriers were calculated to differ by 0.65 eV or more, the measured difference was typically a third of that, so a ranking of metals is the calculation's, and may not hold in real contacts. The 25 electron barriers that were calculated at 0.6 eV or less, with 1.5 eV or more for holes, were 0.5 eV too low on average. About a fifth of the library was added after this comparison: most of its magnets, ordered alloys and semimetals, every crystal of over 24 atoms, and those with Pr, Nd or a noble gas. Eleven electron barriers with those metals, seven of them Cr's, were then 0.77 eV off, or 0.43 without Cr on BN, which was 2.2 eV too low. Three more were stopped unfinished.", "properties": {"electron barrier": {"bar": "missed, with an error in a change of substrate of 0.63 eV, against a bar of 0.40 and 1.31 for predicting no change", "least_change_taken_as_resolved": "0.65 eV"}, "hole barrier": {"bar": "missed, with an error in a change of substrate of 0.80 eV, against a bar of 0.40 and 1.71 for predicting no change", "least_change_taken_as_resolved": "0.8 eV"}}, "failed": {"a barrier's change between two metals on one substrate": "an error of 0.44 eV, against a bar of 0.40 and 0.38 for predicting no change", "work of separation": "an error in a change of 1.04 J/m², against a bar of 0.45 and 0.54 for predicting no change"}}, "warnings": ["Nothing tests whether the two crystals would react, or whether this interface could be grown. Other faces, endings or oxygen contents can give very different values."], "caution": "Some of these results are doubtful; see the notes after them.", "substrate": {"formula": "Ca4Bi2O", "space_group": "I4/mmm", "lattice_lengths_A": [4.722, 4.722, 16.466], "face": "(001)", "cells_in_the_ending": 1, "outer_planes_before_relaxing": "Ca, Bi at 0.4 Å, Ca₂O at 2.7 Å", "hse06_gap_eV": 0.92, "r2scan_rvv10_gap_without_spin_orbit_coupling_eV": 1.15, "spin_orbit_coupling_included": true, "bare_ionisation_energy_eV": 3.52, "bare_electron_affinity_eV": 2.6}, "film": {"formula": "Au", "space_group": "Fm-3m", "lattice_lengths_A": [4.112, 4.112, 4.112], "face": "(100)", "cells_in_the_ending": 1, "outer_planes_before_relaxing": "Au, Au at 2.1 Å", "note": "The lattice lengths are the unstrained crystal's, and the bare levels the strained film's.", "bare_work_function_eV": 5.14}, "fit": "5 cells of Au(100) on 2 of Ca₄Bi₂O(001), with [031] along [1-10], in 44.6 Å² and 72 atoms; the film is strained by +2.7% and +2.7% in the plane and −5.1% along its normal", "values": {"electron_barrier_eV": 0.67, "hole_barrier_eV": 0.25, "work_of_separation_J_per_m2": 1.46, "shortest_distance_across_A": 2.74, "interface_dipole_eV": 1.87}, "standard_errors": {}, "definitions": {"electron_barrier_eV": "The substrate's conduction edge less the Fermi level.", "hole_barrier_eV": "The Fermi level less the substrate's valence edge.", "work_of_separation_J_per_m2": "The energy to part the interface into two relaxed slabs, with the film still strained.", "shortest_distance_across_A": "The shortest distance between an atom of the substrate and one of the film.", "interface_dipole_eV": "How far joining raises the film's levels against the substrate's, from where a common vacuum level puts them."}, "search": ["the learned potential PET-MAD, with D3's dispersion, relaxed 32 placings, and has a work of separation of 1.59 J/m² for this one", "Ca₄Bi₂O ends, before relaxing and in one cell of its face, in Ca, Bi at 0.4 Å, Ca₂O at 2.7 Å"], "other_endings": [], "bonding": "shortest distance across 2.74 Å (Au–Ca, the film's atom first); contacts within 1.17 times their covalent radii and 0.7 Å of both atoms' shortest: Au–Ca 11.2 per nm² at 2.74–3.04 Å, Au–Bi 9.0 per nm² at 2.98–2.99 Å", "structure": {"cell_A": [[4.722, 4.722, 0.0], [-4.722, 4.722, 0.0], [0.0, 0.0, 48.0]], "symbols": "Ca Bi Ca Ca O Bi Ca Ca Bi Ca Ca O Bi Ca Ca Bi Ca Ca O Bi Ca Ca Bi Ca Ca O Bi Ca Ca Bi Ca Ca O Bi Ca Ca Bi Ca Ca O Bi Ca Au Au Au Au Au Au Au Au Au Au Au Au Au Au Au Au Au Au Au Au Au Au Au Au Au Au Au Au Au Au", "substrate_atoms": 42, "positions_from_the_learned_potential_A": [[4.72, 4.72, 7.12], [2.36, 2.36, 7.26], [-2.36, 4.72, 9.65], [-0.0, 2.36, 9.65], [-0.0, 9.44, 9.58], [2.36, 2.36, 11.97], [0.0, 0.0, 12.34], [2.36, 2.36, 15.19], [0.0, 0.0, 15.57], [0.0, 2.36, 17.88], [-2.36, 4.72, 17.88], [2.36, 2.36, 17.88], [0.0, 0.0, 20.2], [2.36, 2.36, 20.57], [0.0, 0.0, 23.43], [2.36, 2.36, 23.8], [-2.37, 4.73, 26.06], [-0.01, 2.35, 26.06], [-4.72, 4.72, 26.02], [-2.36, 7.08, 28.41], [-0.0, 0.01, 28.82], [-0.0, 4.72, 7.12], [2.36, 7.08, 7.26], [2.36, 4.72, 9.65], [-0.0, 7.08, 9.65], [-0.0, 4.72, 9.58], [-2.36, 2.36, 11.97], [0.0, 4.72, 12.34], [-2.36, 2.36, 15.19], [0.0, 4.72, 15.57], [0.0, 7.08, 17.88], [2.36, 4.72, 17.88], [-2.36, 2.36, 17.88], [0.0, 4.72, 20.2], [-2.36, 2.36, 20.57], [0.0, 4.72, 23.43], [-2.36, 2.36, 23.8], [2.37, 4.71, 26.06], [0.01, 7.09, 26.06], [0.0, 4.72, 26.06], [2.36, 7.09, 28.41], [0.01, 4.71, 28.64], [1.87, 5.69, 40.88], [0.92, 7.58, 38.95], [1.87, 5.69, 36.97], [0.91, 7.58, 35.01], [1.97, 5.7, 33.05], [0.9, 7.49, 30.97], [-0.02, 0.02, 40.88], [-0.96, 1.91, 38.95], [-0.02, 0.02, 36.97], [-0.95, 1.92, 35.01], [-0.02, 0.02, 32.89], [-0.91, 1.99, 30.97], [0.93, 2.85, 40.88], [-0.02, 4.74, 38.95], [0.92, 2.86, 36.97], [-0.02, 4.74, 34.97], [0.94, 2.76, 33.05], [-0.02, 4.75, 31.38], [-0.96, 6.63, 40.88], [2.81, 3.8, 38.95], [-0.96, 6.63, 36.97], [2.81, 3.81, 35.01], [-0.97, 6.73, 33.05], [2.73, 3.83, 30.97], [-1.91, 3.8, 40.88], [-2.85, 5.69, 38.95], [-1.91, 3.8, 36.97], [-2.85, 5.68, 35.01], [-2.0, 3.79, 33.05], [-2.77, 5.64, 30.97]], "relaxed_positions_A": [[4.72, 4.72, 7.12], [2.36, 2.36, 7.26], [-2.36, 4.72, 9.65], [-0.0, 2.36, 9.65], [-0.0, 9.44, 9.58], [2.36, 2.36, 11.97], [0.0, 0.0, 12.34], [2.36, 2.36, 15.19], [0.0, 0.0, 15.57], [0.0, 2.36, 17.88], [-2.36, 4.72, 17.88], [2.36, 2.36, 17.88], [0.0, 0.0, 20.2], [2.36, 2.36, 20.57], [0.0, 0.0, 23.43], [2.36, 2.36, 23.8], [-2.37, 4.74, 26.07], [-0.01, 2.35, 26.07], [-4.72, 4.72, 25.95], [-2.36, 7.08, 28.4], [-0.0, 0.0, 28.91], [-0.0, 4.72, 7.12], [2.36, 7.08, 7.26], [2.36, 4.72, 9.65], [-0.0, 7.08, 9.65], [-0.0, 4.72, 9.58], [-2.36, 2.36, 11.97], [0.0, 4.72, 12.34], [-2.36, 2.36, 15.19], [0.0, 4.72, 15.57], [0.0, 7.08, 17.88], [2.36, 4.72, 17.88], [-2.36, 2.36, 17.88], [0.0, 4.72, 20.2], [-2.36, 2.36, 20.57], [0.0, 4.72, 23.43], [-2.36, 2.36, 23.8], [2.37, 4.71, 26.07], [0.01, 7.09, 26.07], [-0.0, 4.72, 26.03], [2.36, 7.09, 28.4], [0.0, 4.72, 28.71], [1.88, 5.68, 40.85], [0.93, 7.57, 38.92], [1.88, 5.68, 36.94], [0.91, 7.57, 35.01], [2.0, 5.69, 33.07], [0.9, 7.44, 30.99], [-0.01, 0.01, 40.85], [-0.96, 1.9, 38.92], [-0.01, 0.01, 36.94], [-0.94, 1.9, 35.01], [-0.01, 0.01, 32.82], [-0.92, 2.03, 30.99], [0.93, 2.84, 40.85], [-0.01, 4.73, 38.92], [0.93, 2.85, 36.94], [-0.01, 4.74, 34.97], [0.94, 2.72, 33.07], [-0.01, 4.74, 31.46], [-0.95, 6.62, 40.85], [2.82, 3.79, 38.92], [-0.96, 6.62, 36.94], [2.82, 3.81, 35.01], [-0.97, 6.75, 33.07], [2.69, 3.82, 30.99], [-1.9, 3.79, 40.85], [-2.85, 5.68, 38.92], [-1.9, 3.79, 36.94], [-2.85, 5.66, 35.01], [-2.02, 3.78, 33.07], [-2.72, 5.64, 30.99]], "largest_force_eV_per_A": 0.02}, "notes_on_the_results": {"known_limit": "Against measurements of liquid metals on crystals with a gap, this method's works of separation did worse than predicting no change. They are those of ideal, clean faces, and can be many times the measured ones, above all on diamond, SiC and nitrides. Our DFT code often warns that a k-mesh, which is shifted off Γ, lacks the crystal's symmetry. For 107 bulk crystals with that warning, the HSE06 gaps were within 0.1 eV of VASP's. Its effect on the slabs is untested. "}, "run_times": ["structure search with the learned potential PET-MAD and D3 (72 atoms): 97 s on 16 vCPUs (AMD EPYC).", "r²SCAN+rVV10 potentials and edges of a bulk crystal in our DFT code (7 atoms): 9 s on 16 vCPUs (Intel Xeon).", "HSE06 band edges of a bulk crystal in our DFT code (7 atoms): 7 s on 16 vCPUs (AMD EPYC).", "r²SCAN+rVV10 relaxation of a slab in our DFT code, 3 runs (30 to 72 atoms): 26 to 399 s each on 16 vCPUs (AMD EPYC).", "r²SCAN+rVV10 single point of a slab in our DFT code, 3 runs (30 to 72 atoms): 52 to 370 s each on 16 vCPUs (AMD EPYC)."]}